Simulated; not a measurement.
{"formula": "IrSbS", "space_group": "Pbca", "property": "effective masses", "method": {"name": "r²SCAN without spin–orbit coupling or phonons, as the bare bands' conductivity masses, averaged over each edge's carriers at 300 K", "program": "The DFT code and BoltzTraP2 26.3.1", "known_error": "In our tests against HSE06 with spin–orbit coupling, r²SCAN's mean masses were 8% off for the electrons of 12 semiconductors and 13% off for the holes of nine, which were mostly too light."}, "notes": ["A carrier's mass is the harmonic mean over directions.", "The distance to the next band is the least at one k-point, among the states within 0.1 eV of the edge.", "Spin–orbit coupling on its heavy atoms can change the masses markedly.", "Coordinates of k are in the reciprocal axes of the conventional cell.", "The remaining notes are on the crystal's structure and ground state.", "The gap in r²SCAN is typically 20 to 30% too narrow, by our tests."], "structure": {"cell": {"a": 6.074, "b": 6.159, "c": 12.189}, "sites": [["Ir", "8c", 0.0102, 0.1755, 0.1202], ["Sb", "8c", 0.118, 0.061, 0.3203], ["S", "8c", 0.1226, 0.6905, 0.5675]], "relaxed_in": "r²SCAN", "starting_structure": "a guess, made by putting other elements into another crystal's structure, and relaxing or resizing it with learned potentials"}, "values": {"electron_mass_mₑ": 0.7, "electron_masses_by_direction_mₑ": {"along a": 0.54, "along b": 0.78, "along c": 0.86}, "electron_density_of_states_mass_mₑ": 1.9, "effective_density_of_conduction_states_at_300_K_per_cm3": 6.6e+19, "conduction_bottom_at": "near k = (0.45, 0.38, 0.03)", "distance_to_the_next_conduction_band_eV": 0.0, "hole_mass_mₑ": 0.99, "hole_masses_by_direction_mₑ": {"along c": 0.87, "along a": 0.89, "along b": 1.3}, "hole_density_of_states_mass_mₑ": 1.0, "effective_density_of_valence_states_at_300_K_per_cm3": 2.7e+19, "valence_top_at": "Γ", "distance_to_the_next_valence_band_eV": 0.24}, "ground_state": {"method": "r²SCAN", "program": "dft", "energy_above_hull_meV_per_atom": 0, "magnetic_order": "none"}, "run_times": {"this_property": ["r²SCAN single point with band energies, 6 runs (24 atoms, 24 k-points): from 22 s (bands at 36 k-points) to 66 s (bands at 320 k-points) on 16 vCPUs (Intel Xeon), summing to 4.8 min.", "r²SCAN single point with band energies (24 atoms, 24 k-points, bands at 1 k-point): 14 s on 4 vCPUs (Intel Xeon).", "BoltzTraP2, band interpolation and Boltzmann transport (24 atoms, 10 bands, 702 irreducible k-points): 16 s on 4 vCPUs (AMD EPYC).", "Together these used 80 vCPU-minutes."]}}